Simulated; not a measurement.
{"material": "P4/nmm AgLaOS(001) on P-4m2 AlGaAs₂(001) [zincblende (100)]", "family": "junctions of semiconductors and insulators", "design": {"substrate": "AlGaAs2", "film": "AgLaOS", "fit": 1}, "method": "One abrupt interface between two stoichiometric slabs in vacuum, at 0 K, with the film strained to the substrate. Indices are on the axes of each space group's standard setting. Each crystal was relaxed beforehand in r²SCAN+rVV10 in VASP. The learned potential PET-MAD ranked its faces and endings, and with D3 chose the arrangement, and but for magnetic metals and some other magnets set the film's thinning and inner displacements and each slab's far face, which DFT holds as they are. r²SCAN+rVV10 in our DFT code (PAW, 480 eV, dipole correction) relaxed up to 6 Å on each side of the interface, and the same atoms of each slab alone, for up to three pairs of endings. The values are those of the pair with the highest work of separation less the cost of its two cuts, which is the potential's less what the bare slabs gain in DFT. Band edges are those of the unstrained bulk crystals in HSE06, plus any spin–orbit shift from r²SCAN in VASP, lined up by the atoms' potentials in each slab's middle, and followed to the interface along any field there.", "check_against_measurements": {"summary": "The valence offsets were compared with published measurements on 103 pairs, whatever face was measured, and the conduction offsets on 40, many of them derived from measured gaps. They were 0.91 and 0.93 eV off (root mean square). Half of the valence offsets were within 0.38 eV, but 19 missed by over 1 eV, and the worst by 3.9 eV. Sorted afterwards, those with a face that is said to be made neutral by a partly filled plane, or with a warning of a field, did no better than predicting no change, and those with a gap of over 6 eV were about 1.2 eV off. The work and the dipole are unchecked. About a fifth of the library was added after this comparison: most of its magnets, ordered alloys and semimetals, every crystal of over 24 atoms, and those with Pr, Nd or a noble gas.", "properties": {"valence offset": {"bar": "missed, with a mean error in a change of 0.92 eV, against a bar of 0.35 and 1.76 for predicting no change", "least_change_taken_as_resolved": "0.95 eV"}, "conduction offset": {"bar": "missed, with a mean error in a change of 0.70 eV, against a bar of 0.35 and 1.42 for predicting no change", "least_change_taken_as_resolved": "0.95 eV"}}}, "warnings": ["Under this face, AlGaAs₂'s ordered cell has planes with unlike shares of Ga and Al, where a random alloy's are alike. So its bare levels and the values belong to this ordering and ending, and needn't be the alloy's.", "AlGaAs₂ is a small ordered cell, which stands for a crystal whose mixed atoms are usually disordered. Its gap and band edges may differ from a random one's by a few tenths of an eV.", "Nothing tests how far the two crystals would react in time, or whether this interface could be grown. Other faces, endings or oxygen contents can give very different values."], "caution": "Some of these results are doubtful; see the notes after them.", "substrate": {"formula": "AlGaAs2", "space_group": "P-4m2", "lattice_lengths_A": [3.996, 3.996, 5.672], "face": "(001)", "cells_in_the_ending": 2, "outer_planes_before_relaxing": "Ga, As₂ at 1.4 Å, Al₂ at 2.8 Å", "on_the_relaxed_bare_face": "each element's outermost atom lies at a depth of 0.0 Å for Ga, 0.1 Å for As and 1.6 Å for Al", "hse06_gap_eV": 1.75, "r2scan_rvv10_gap_without_spin_orbit_coupling_eV": 1.46, "spin_orbit_coupling_included": true, "bare_ionisation_energy_eV": 5.21, "bare_electron_affinity_eV": 3.46}, "film": {"formula": "AgLaOS", "space_group": "P4/nmm", "lattice_lengths_A": [4.052, 4.052, 9.009], "face": "(001)", "cells_in_the_ending": 1, "outer_planes_before_relaxing": "Ag, S at 1.7 Å (the cut goes through a plane of Ag₂, and leaves it partly filled, with Ag)", "on_the_relaxed_bare_face": "each element's outermost atom lies at a depth of 0.0 Å for Ag, 0.8 Å for S, 2.7 Å for La and 3.9 Å for O", "note": "The lattice lengths are the unstrained crystal's, and the bare levels the strained film's.", "hse06_gap_eV": 2.39, "r2scan_rvv10_gap_without_spin_orbit_coupling_eV": 1.77, "spin_orbit_coupling_included": true, "bare_ionisation_energy_eV": 5.58, "bare_electron_affinity_eV": 3.18}, "fit": "2 cells of AgLaOS(001) on 2 of AlGaAs₂(001), with [1-10] along [110], in 31.9 Å² and 64 atoms; the film is strained by −1.4% and −1.4% in the plane and +1.8% along its normal", "values": {"valence_offset_eV": -0.63, "conduction_offset_eV": 0.01, "work_of_separation_J_per_m2": 1.64, "shortest_distance_across_A": 2.29, "interface_dipole_eV": -0.26, "alignment": "between types I and II, as the two conduction edges are nearly level"}, "standard_errors": {}, "definitions": {"valence_offset_eV": "The film's valence edge less the substrate's.", "conduction_offset_eV": "The film's conduction edge less the substrate's.", "work_of_separation_J_per_m2": "The energy to part the interface into two relaxed slabs, with the film still strained.", "shortest_distance_across_A": "The shortest distance between an atom of the substrate and one of the film.", "interface_dipole_eV": "How far joining raises the film's levels against the substrate's, from where a common vacuum level puts them."}, "search": ["the learned potential PET-MAD, with D3's dispersion, relaxed 32 placings, and has a work of separation of 1.58 J/m² for this one", "AlGaAs₂(001) is made neutral by a partly filled outer plane, and ends, before relaxing and in 2 cells of its face, in Ga, As₂ at 1.4 Å, Al₂ at 2.8 Å", "AgLaOS ends, before relaxing and in one cell of its face, in Ag, S at 1.7 Å (the cut goes through a plane of Ag₂, and leaves it partly filled, with Ag)", "AlGaAs₂'s indices are on its ordered cell's axes, and its (001) is the (100) face of its parent zincblende"], "other_endings": [], "bonding": "shortest distance across 2.29 Å (S–Ga, the film's atom first); contacts within 1.17 times their covalent radii and 0.7 Å of both atoms' shortest: S–Ga 3.1 per nm² at 2.29 Å, Ag–As 12.5 per nm² at 2.59–2.88 Å, Ag–Ga 3.1 per nm² at 2.66 Å", "structure": {"cell_A": [[3.996, 3.996, 0.0], [-3.996, 3.996, 0.0], [0.0, 0.0, 53.76]], "symbols": "Ga As As Al Al As As Ga Ga As As Al Al As As Ga Ga As As Al Al As As Ga Ga As As Al Al As As Ga Ag S La O O La S Ag Ag S La O O La S Ag Ag S La O O La S Ag Ag S La O O La S Ag", "substrate_atoms": 32, "positions_from_the_learned_potential_A": [[4.0, 4.0, 7.16], [0.0, 5.71, 7.22], [-0.0, 2.28, 7.21], [-2.0, 5.99, 8.71], [2.0, 5.99, 8.71], [2.0, 3.99, 10.14], [-2.0, 3.99, 10.14], [0.0, 0.0, 11.56], [0.0, 4.0, 11.56], [0.0, 5.99, 12.98], [0.0, 2.0, 12.98], [2.0, 2.0, 14.39], [-2.0, 2.0, 14.39], [2.0, 4.0, 15.81], [-2.0, 4.0, 15.81], [0.0, 0.0, 17.23], [0.0, 4.0, 17.23], [0.0, 5.99, 18.65], [0.0, 2.0, 18.65], [2.0, 2.0, 20.07], [-2.0, 2.0, 20.07], [2.0, 4.0, 21.48], [-2.0, 4.0, 21.48], [-0.0, 7.98, 22.89], [0.0, 4.01, 22.89], [-0.01, 6.0, 24.33], [-0.0, 1.99, 24.29], [1.96, 1.99, 25.72], [-1.98, 2.05, 25.7], [2.14, 4.02, 27.11], [-2.05, 3.99, 27.17], [0.04, 4.32, 28.27], [-2.14, 5.66, 46.6], [1.91, 3.66, 45.34], [-0.1, 1.66, 43.69], [-2.09, 5.66, 42.47], [-0.1, 3.66, 42.45], [1.9, 3.66, 41.19], [-0.1, 1.66, 39.63], [-2.09, 5.66, 37.87], [-0.09, 3.66, 37.87], [1.9, 3.66, 36.1], [-0.1, 1.66, 34.54], [-2.08, 5.66, 33.3], [-0.1, 3.67, 33.3], [1.89, 3.66, 32.05], [-0.14, 1.69, 30.63], [1.58, 2.23, 28.98], [1.86, 5.66, 46.6], [-2.08, 3.66, 45.34], [-0.1, 5.66, 43.69], [1.9, 5.66, 42.47], [-0.1, 7.66, 42.45], [-2.09, 3.66, 41.19], [-0.1, 5.66, 39.63], [1.9, 5.66, 37.87], [-0.09, 7.66, 37.87], [-2.09, 3.66, 36.1], [-0.1, 5.66, 34.54], [1.89, 5.66, 33.29], [-0.09, 7.64, 33.28], [-2.09, 3.66, 32.02], [-0.05, 5.49, 30.23], [0.02, 7.79, 28.89]], "relaxed_positions_A": [[4.0, 4.0, 7.16], [0.0, 5.71, 7.22], [-0.0, 2.28, 7.21], [-2.0, 5.99, 8.71], [2.0, 5.99, 8.71], [2.0, 3.99, 10.14], [-2.0, 3.99, 10.14], [0.0, 0.0, 11.56], [0.0, 4.0, 11.56], [0.0, 5.99, 12.98], [0.0, 2.0, 12.98], [2.0, 2.0, 14.39], [-2.0, 2.0, 14.39], [2.0, 4.0, 15.81], [-2.0, 4.0, 15.81], [0.0, 0.0, 17.23], [0.0, 4.0, 17.23], [0.0, 5.99, 18.65], [0.0, 2.0, 18.65], [2.0, 2.0, 20.07], [-2.0, 2.0, 20.07], [2.0, 4.0, 21.48], [-2.0, 4.0, 21.48], [-0.0, 7.98, 22.89], [0.0, 4.0, 22.9], [0.0, 6.0, 24.33], [-0.0, 1.98, 24.29], [1.97, 1.98, 25.72], [-1.97, 2.05, 25.72], [2.13, 4.01, 27.1], [-2.05, 4.0, 27.19], [0.05, 4.32, 28.28], [-2.13, 5.67, 46.62], [1.92, 3.67, 45.36], [-0.09, 1.67, 43.72], [-2.09, 5.67, 42.49], [-0.09, 3.67, 42.47], [1.9, 3.67, 41.22], [-0.09, 1.67, 39.66], [-2.09, 5.67, 37.89], [-0.09, 3.67, 37.89], [1.91, 3.67, 36.12], [-0.09, 1.67, 34.56], [-2.08, 5.66, 33.31], [-0.1, 3.68, 33.31], [1.89, 3.67, 32.07], [-0.14, 1.68, 30.63], [1.54, 2.23, 28.98], [1.86, 5.67, 46.62], [-2.08, 3.67, 45.36], [-0.09, 5.67, 43.72], [1.9, 5.67, 42.49], [-0.09, 7.67, 42.47], [-2.09, 3.67, 41.22], [-0.09, 5.67, 39.66], [1.91, 5.67, 37.89], [-0.09, 7.67, 37.89], [-2.09, 3.67, 36.12], [-0.09, 5.67, 34.56], [1.89, 5.67, 33.3], [-0.09, 7.65, 33.29], [-2.09, 3.68, 32.03], [-0.05, 5.51, 30.23], [-0.02, 7.78, 28.9]], "largest_force_eV_per_A": 0.037}, "notes_on_the_results": {"warnings": ["AlGaAs₂'s bare levels, and so the dipole, are those of its partly filled plane, and may be far from a real surface's. So may the line-up, where the crystals hardly bond.", "AgLaOS's bare levels, and so the dipole, are those of its partly filled plane, and may be far from a real surface's. So may the line-up, where the crystals hardly bond.", "The joined cell has rearranged, moving an atom of Ag in AgLaOS by 2.2 Å, and another search could end elsewhere.", "Alone, the slab of AlGaAs₂ has rearranged, moving an atom of Ga by 1.2 Å. Its bare levels are that slab's, and the work is measured against it.", "Alone, the slab of AgLaOS has rearranged, moving an atom of Ag by 2.9 Å. Its bare levels are that slab's, and the work is measured against it."]}, "run_times": ["structure search with the learned potential PET-MAD and D3 (64 atoms): 160 s on 16 vCPUs (AMD EPYC).", "r²SCAN+rVV10 potentials and edges of a bulk crystal in our DFT code, 2 runs (4 to 8 atoms): 7 to 13 s each on 16 vCPUs (Intel Xeon).", "HSE06 band edges of a bulk crystal in our DFT code, 2 runs (4 to 8 atoms): 9 to 17 s each on 16 vCPUs (AMD EPYC, Intel Xeon).", "r²SCAN+rVV10 relaxation of a slab in our DFT code, 3 runs (32 to 64 atoms): 37 to 302 s each on 16 vCPUs (Intel Xeon).", "r²SCAN+rVV10 single point of a slab in our DFT code, 3 runs (32 to 64 atoms): 26 to 86 s each on 16 vCPUs (Intel Xeon)."]}